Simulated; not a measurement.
{"material": "I4/m Ti₅Te₄(100) on Cmc2₁ BaZnF₄(010)", "family": "metals on semiconductors and insulators", "design": {"substrate": "BaZnF4", "film": "Ti5Te4", "fit": 1}, "method": "One abrupt interface between two stoichiometric slabs in vacuum, at 0 K, with the film strained to the substrate. Each crystal was relaxed beforehand in r²SCAN+rVV10 in VASP. The learned potential PET-MAD ranked its faces and endings, and with D3 chose the arrangement, and but for a ferromagnet set the film's thinning and inner displacements and each slab's far face, which DFT holds as they are. r²SCAN+rVV10 in our DFT code (PAW, 480 eV, dipole correction) relaxed up to 6 Å on each side of the interface, and the same atoms of each slab alone, for up to three pairs of endings. The values are those of the pair with the highest work of separation less what its two cuts cost in the potential. Band edges are those of the unstrained bulk crystals in HSE06, plus any spin–orbit shift from r²SCAN in VASP, lined up by the atoms' potentials in each slab's middle, and followed to the interface along any field there.", "check_against_measurements": {"summary": "The barriers were compared with published measurements on 249 pairs, whatever face was measured and with a pair's two barriers related by its measured gap, and were 0.45 eV off for electrons and 0.53 for holes (root mean square), with the largest misses on wide gaps. Their differences between two substrates under one metal beat predicting none, though for electrons only narrowly without the gaps of over 5 eV, but those between two metals on one substrate didn't: they were 0.44 eV off against 0.38, though 70% of those measured at 0.2 eV or more had the right sign. The works were compared with those of 62 pairs, mostly from liquid drops on ceramics or glass and then raised by 28% (the median by which the solid metals' calculated surface energies exceed their liquids' measured surface tensions), and were 0.76 J/m² too high on average, most of all on nitrides, SiC and diamond, and their differences were worse than predicting none (1.04 against 0.54 J/m²). The dipole is unchecked. Where two metals' barriers were calculated to differ by 0.65 eV or more, the measured difference was typically a third of that, so a ranking of metals is the calculation's, and may not hold in real contacts. The 25 electron barriers that were calculated at 0.6 eV or less, with 1.5 eV or more for holes, were 0.5 eV too low on average. About a fifth of the library was added after this comparison: most of its magnets, ordered alloys and semimetals, every crystal of over 24 atoms, and those with Pr, Nd or a noble gas. Eleven electron barriers with those metals, seven of them Cr's, were then 0.77 eV off, or 0.43 without Cr on BN, which was 2.2 eV too low. Three more were stopped unfinished.", "properties": {"electron barrier": {"bar": "missed, with an error in a change of substrate of 0.63 eV, against a bar of 0.40 and 1.31 for predicting no change", "least_change_taken_as_resolved": "0.65 eV"}, "hole barrier": {"bar": "missed, with an error in a change of substrate of 0.80 eV, against a bar of 0.40 and 1.71 for predicting no change", "least_change_taken_as_resolved": "0.8 eV"}}, "failed": {"a barrier's change between two metals on one substrate": "an error of 0.44 eV, against a bar of 0.40 and 0.38 for predicting no change", "work of separation": "an error in a change of 1.04 J/m², against a bar of 0.45 and 0.54 for predicting no change"}}, "warnings": ["Nothing tests whether the two crystals would react, or whether this interface could be grown. Other faces, endings or oxygen contents can give very different values."], "caution": "Some of these results are doubtful; see the notes after them.", "substrate": {"formula": "BaZnF4", "space_group": "Cmc2_1", "lattice_lengths_A": [4.213, 14.326, 5.765], "face": "(010)", "cells_in_the_ending": 1, "outer_planes_before_relaxing": "F, F at 0.4 Å, Ba at 0.8 Å, ZnF at 1.7 Å", "hse06_gap_eV": 7.17, "spin_orbit_coupling_included": true, "bare_ionisation_energy_eV": 9.11, "bare_electron_affinity_eV": 1.94}, "film": {"formula": "Ti5Te4", "space_group": "I4/m", "lattice_lengths_A": [10.152, 10.152, 3.738], "face": "(100)", "cells_in_the_ending": 1, "outer_planes_before_relaxing": "Te, Ti at 0.9 Å, Ti at 1.6 Å, Te at 2.2 Å", "bare_work_function_eV": 3.65}, "fit": "2 cells of Ti₅Te₄(100) on 3 of BaZnF₄(010), with [001] along [10-1], in 72.9 Å² and 162 atoms; the film is strained by +1.0% and −4.9% in the plane and +1.6% along its normal", "values": {"electron_barrier_eV": 1.3, "hole_barrier_eV": 5.87, "work_of_separation_J_per_m2": 0.27, "shortest_distance_across_A": 1.91, "interface_dipole_eV": 0.41}, "standard_errors": {}, "definitions": {"electron_barrier_eV": "The substrate's conduction edge less the Fermi level.", "hole_barrier_eV": "The Fermi level less the substrate's valence edge.", "work_of_separation_J_per_m2": "The energy to part the interface into two relaxed slabs, with the film still strained.", "shortest_distance_across_A": "The shortest distance between an atom of the substrate and one of the film.", "interface_dipole_eV": "How far joining raises the film's levels against the substrate's, from where a common vacuum level puts them."}, "search": ["the learned potential PET-MAD, with D3's dispersion, relaxed 32 placings, and has a work of separation of 0.44 J/m² for this one", "BaZnF₄ ends, before relaxing and in one cell of its face, in F, F at 0.4 Å, Ba at 0.8 Å, ZnF at 1.7 Å", "Ti₅Te₄ ends, before relaxing and in one cell of its face, in Te, Ti at 0.9 Å, Ti at 1.6 Å, Te at 2.2 Å"], "other_endings": [], "bonding": "shortest distance across 1.91 Å (Ti–F, the film's atom first); contacts within 1.17 times their covalent radii and 0.7 Å of both atoms' shortest: Ti–F 1.4 per nm² at 1.91 Å, Te–Ba 2.7 per nm² at 3.49–3.61 Å", "structure": {"cell_A": [[4.213, 5.765, 0.0], [-8.426, 5.765, 0.0], [0.0, 0.0, 51.2]], "symbols": "F F Ba Zn F F F F Zn Ba F F F F Ba Zn F F F F Zn Ba F F F F Ba Zn F F F F Zn Ba F F F F Ba Zn F F F F Zn Ba F F F F Ba Zn F F F F Zn Ba F F F F Ba Zn F F F F Zn Ba F F F F Ba Zn F F F F Zn Ba F F F F Ba Zn F F F F Zn Ba F F F F Ba Zn F F F F Zn Ba F F Te Ti Ti Te Ti Te Ti Ti Te Te Ti Ti Te Ti Te Ti Ti Te Te Ti Ti Te Ti Te Ti Ti Te Te Ti Ti Te Ti Te Ti Ti Te Te Ti Ti Te Ti Te Ti Ti Te Te Ti Ti Te Ti Te Ti Ti Te", "substrate_atoms": 108, "positions_from_the_learned_potential_A": [[-6.32, 4.34, 6.52], [-2.11, 7.29, 6.95], [-4.22, 2.94, 7.46], [-6.32, 5.64, 7.96], [-4.21, 5.59, 8.22], [-2.11, 9.59, 9.05], [-2.11, 6.63, 9.71], [0.0, 8.41, 10.45], [-2.11, 8.44, 10.65], [-4.21, 5.75, 11.43], [-2.11, 10.0, 11.82], [-2.11, 7.24, 12.22], [-4.21, 10.12, 13.65], [-0.0, 7.12, 14.05], [-2.11, 8.64, 14.44], [-4.21, 5.56, 15.23], [-6.32, 5.52, 15.41], [-4.21, 3.7, 16.12], [-4.21, 6.58, 16.92], [-2.11, 8.4, 17.62], [-4.21, 8.44, 17.8], [-6.32, 5.75, 18.59], [-4.21, 4.24, 18.98], [-0.0, 7.24, 19.38], [-6.32, 4.36, 20.81], [-2.11, 7.12, 21.22], [-4.19, 2.91, 21.47], [-6.37, 5.56, 22.34], [-4.18, 5.61, 22.58], [-1.96, 9.5, 23.27], [-2.04, 6.52, 24.27], [-4.16, 8.15, 24.67], [-2.15, 8.37, 24.86], [-0.03, 0.12, 25.57], [-2.36, 9.94, 25.91], [-0.36, 6.77, 27.75], [2.1, 4.34, 6.52], [-6.32, 7.29, 6.95], [-4.22, 8.71, 7.46], [2.11, 5.64, 7.96], [-4.21, 11.36, 8.22], [2.11, 3.82, 9.05], [-6.32, 6.63, 9.71], [-4.21, 8.41, 10.45], [-6.32, 8.44, 10.65], [-4.21, 11.52, 11.43], [2.11, 4.24, 11.82], [-6.32, 7.24, 12.22], [0.0, 4.36, 13.65], [-4.21, 7.12, 14.05], [-6.32, 8.64, 14.44], [-4.21, 11.32, 15.23], [2.11, 5.52, 15.41], [-4.21, 9.46, 16.12], [0.0, 0.81, 16.92], [-6.32, 8.4, 17.62], [0.0, 2.67, 17.8], [2.11, 5.75, 18.59], [-4.21, 10.0, 18.98], [-4.21, 7.24, 19.38], [2.11, 4.36, 20.81], [-6.32, 7.12, 21.22], [-4.23, 8.64, 21.52], [2.11, 5.57, 22.38], [-4.23, 11.24, 22.62], [2.09, 3.8, 23.43], [-6.41, 6.68, 23.95], [0.01, 2.79, 24.99], [-6.21, 8.41, 25.07], [0.17, 5.55, 25.56], [2.32, 4.22, 26.19], [-6.23, 7.03, 26.47], [-2.11, 4.34, 6.52], [-2.11, 1.53, 6.95], [-0.0, 2.94, 7.46], [-2.11, 5.64, 7.96], [0.0, 5.59, 8.22], [-2.11, 3.82, 9.05], [2.11, 6.63, 9.71], [0.0, 2.65, 10.45], [-2.11, 2.68, 10.65], [-0.0, 5.75, 11.43], [-2.11, 4.24, 11.82], [-2.11, 1.48, 12.22], [-4.21, 4.36, 13.65], [-0.0, 1.35, 14.05], [-2.11, 2.87, 14.44], [-0.0, 5.56, 15.23], [-2.11, 5.52, 15.41], [-0.0, 3.7, 16.12], [0.0, 6.58, 16.92], [-2.11, 2.64, 17.62], [0.0, 8.44, 17.8], [-2.11, 5.75, 18.59], [-0.0, 4.24, 18.98], [-0.0, 1.48, 19.38], [-2.11, 4.36, 20.81], [2.11, 7.12, 21.22], [-0.0, 2.89, 21.54], [-2.09, 5.57, 22.39], [-0.03, 5.51, 22.62], [-2.23, 3.84, 23.5], [2.1, 6.75, 23.99], [-0.1, 8.4, 25.05], [-2.13, 2.75, 25.18], [-4.34, 5.45, 25.29], [-2.16, 4.39, 26.3], [2.17, 7.16, 26.55], [-2.4, 6.46, 44.68], [-2.75, 8.91, 43.46], [-0.47, 7.27, 42.86], [-5.27, 8.53, 42.38], [-2.92, 6.84, 41.7], [-0.52, 5.11, 41.17], [-3.46, 9.42, 40.45], [-0.77, 7.5, 39.79], [2.83, 5.05, 39.44], [-3.39, 7.17, 38.86], [0.25, 4.68, 38.54], [-5.55, 8.6, 37.86], [0.01, 7.04, 37.17], [2.35, 5.39, 36.58], [-3.73, 9.5, 35.99], [-0.28, 5.05, 35.3], [-8.18, 6.09, 34.62], [-2.42, 6.47, 34.28], [1.87, 5.73, 33.72], [-2.93, 9.02, 33.36], [-0.24, 7.14, 32.7], [-5.3, 8.54, 31.99], [-2.88, 6.8, 31.43], [-0.54, 5.11, 30.83], [-3.22, 9.28, 30.35], [-0.88, 7.43, 29.44], [-3.52, 7.27, 28.5], [-4.51, 3.58, 44.68], [-4.85, 6.03, 43.46], [-2.58, 4.39, 42.86], [-7.38, 5.65, 42.38], [-5.02, 3.96, 41.7], [-2.62, 2.23, 41.17], [-5.56, 6.54, 40.45], [-2.88, 4.62, 39.79], [0.73, 2.17, 39.44], [-5.5, 4.29, 38.86], [-1.86, 1.8, 38.54], [-7.66, 5.72, 37.86], [-2.1, 4.16, 37.17], [0.24, 2.51, 36.58], [-5.84, 6.62, 35.99], [-2.38, 2.17, 35.3], [-6.08, 8.98, 34.62], [-4.55, 3.6, 34.32], [-0.25, 2.84, 33.72], [-5.05, 6.15, 33.38], [-2.41, 4.22, 32.67], [-7.42, 5.66, 32.01], [-4.97, 3.93, 31.49], [-2.69, 2.24, 30.71], [-5.35, 6.34, 30.35], [-3.0, 4.79, 29.65], [-5.47, 4.25, 28.61]], "relaxed_positions_A": [[-6.32, 4.34, 6.52], [-2.11, 7.29, 6.95], [-4.22, 2.94, 7.46], [-6.32, 5.64, 7.96], [-4.21, 5.59, 8.22], [-2.11, 9.59, 9.05], [-2.11, 6.63, 9.71], [0.0, 8.41, 10.45], [-2.11, 8.44, 10.65], [-4.21, 5.75, 11.43], [-2.11, 10.0, 11.82], [-2.11, 7.24, 12.22], [-4.21, 10.12, 13.65], [0.0, 7.12, 14.05], [-2.11, 8.64, 14.44], [-4.21, 5.56, 15.23], [-6.32, 5.52, 15.41], [-4.21, 3.7, 16.12], [-4.21, 6.58, 16.92], [-2.11, 8.4, 17.62], [-4.21, 8.44, 17.8], [-6.32, 5.75, 18.59], [-4.21, 4.24, 18.98], [0.0, 7.24, 19.38], [-6.32, 4.36, 20.81], [-2.11, 7.12, 21.22], [-4.21, 2.88, 21.59], [-6.4, 5.54, 22.37], [-4.22, 5.57, 22.56], [-2.04, 9.45, 23.27], [-2.08, 6.55, 24.19], [-4.26, 8.15, 24.45], [-2.29, 8.35, 24.98], [-0.04, 0.24, 25.84], [-2.43, 10.03, 25.82], [-0.11, 6.85, 27.83], [2.1, 4.34, 6.52], [-6.32, 7.29, 6.95], [-4.22, 8.71, 7.46], [2.11, 5.64, 7.96], [-4.21, 11.36, 8.22], [2.11, 3.82, 9.05], [-6.32, 6.63, 9.71], [-4.21, 8.41, 10.45], [-6.32, 8.44, 10.65], [-4.21, 11.52, 11.43], [2.11, 4.24, 11.82], [-6.32, 7.24, 12.22], [0.0, 4.36, 13.65], [-4.21, 7.12, 14.05], [-6.32, 8.64, 14.44], [-4.21, 11.32, 15.23], [2.11, 5.52, 15.41], [-4.21, 9.46, 16.12], [0.0, 0.81, 16.92], [-6.32, 8.4, 17.62], [0.0, 2.67, 17.8], [2.11, 5.75, 18.59], [-4.21, 10.0, 18.98], [-4.21, 7.24, 19.38], [2.11, 4.36, 20.81], [-6.32, 7.12, 21.22], [-4.24, 8.63, 21.62], [2.1, 5.57, 22.4], [-4.25, 11.25, 22.49], [2.05, 3.75, 23.32], [-6.53, 6.66, 23.95], [-0.01, 2.83, 24.91], [-6.24, 8.46, 25.01], [0.11, 5.67, 25.65], [2.27, 4.32, 26.05], [-6.24, 7.16, 26.44], [-2.11, 4.34, 6.52], [-2.11, 1.53, 6.95], [-0.0, 2.94, 7.46], [-2.11, 5.64, 7.96], [0.0, 5.59, 8.22], [-2.11, 3.82, 9.05], [2.11, 6.63, 9.71], [0.0, 2.65, 10.45], [-2.11, 2.68, 10.65], [0.0, 5.75, 11.43], [-2.11, 4.24, 11.82], [-2.11, 1.48, 12.22], [-4.21, 4.36, 13.65], [0.0, 1.35, 14.05], [-2.11, 2.87, 14.44], [0.0, 5.56, 15.23], [-2.11, 5.52, 15.41], [0.0, 3.7, 16.12], [0.0, 6.58, 16.92], [-2.11, 2.64, 17.62], [0.0, 8.44, 17.8], [-2.11, 5.75, 18.59], [0.0, 4.24, 18.98], [0.0, 1.48, 19.38], [-2.11, 4.36, 20.81], [2.11, 7.12, 21.22], [-0.0, 2.86, 21.65], [-2.1, 5.57, 22.4], [-0.03, 5.54, 22.58], [-2.22, 3.77, 23.37], [2.13, 6.72, 24.0], [-0.13, 8.41, 24.94], [-2.16, 2.78, 25.11], [-4.42, 5.47, 25.34], [-2.17, 4.44, 26.12], [2.13, 7.28, 26.53], [-2.18, 6.53, 44.7], [-2.52, 8.98, 43.49], [-0.24, 7.34, 42.88], [-5.04, 8.6, 42.4], [-2.69, 6.91, 41.72], [-0.29, 5.18, 41.19], [-3.23, 9.48, 40.47], [-0.55, 7.57, 39.81], [3.06, 5.11, 39.46], [-3.17, 7.24, 38.88], [0.47, 4.75, 38.56], [-5.32, 8.67, 37.88], [0.23, 7.11, 37.2], [2.58, 5.46, 36.6], [-3.51, 9.56, 36.01], [-0.05, 5.12, 35.33], [-7.96, 6.16, 34.64], [-2.21, 6.55, 34.35], [2.1, 5.8, 33.72], [-2.72, 9.14, 33.4], [-0.01, 7.23, 32.73], [-5.08, 8.6, 32.06], [-2.67, 6.9, 31.6], [-0.36, 5.2, 30.87], [-3.13, 9.1, 30.25], [-0.91, 7.46, 29.46], [-3.3, 7.42, 28.01], [-4.28, 3.64, 44.7], [-4.63, 6.1, 43.49], [-2.35, 4.46, 42.88], [-7.15, 5.71, 42.4], [-4.8, 4.02, 41.72], [-2.4, 2.3, 41.19], [-5.34, 6.6, 40.47], [-2.66, 4.69, 39.81], [0.95, 2.23, 39.46], [-5.27, 4.36, 38.88], [-1.63, 1.87, 38.56], [-7.43, 5.79, 37.88], [-1.87, 4.22, 37.2], [0.47, 2.57, 36.6], [-5.61, 6.68, 36.01], [-2.16, 2.24, 35.33], [-5.85, 9.04, 34.64], [-4.33, 3.67, 34.33], [-0.02, 2.91, 33.72], [-4.89, 6.21, 33.42], [-2.17, 4.29, 32.73], [-7.14, 5.68, 31.88], [-4.82, 4.03, 31.48], [-2.59, 2.46, 30.67], [-4.96, 6.63, 30.23], [-2.83, 5.15, 29.61], [-5.34, 4.4, 28.66]], "largest_force_eV_per_A": 0.076}, "notes_on_the_results": {"known_limit": "The crystals have begun to react or mix, which the values include, where atoms have lost at least half of their shortest bonds to their own crystal and are bonded to the other: 1 F of BaZnF₄ (from Zn to Ti). Against measurements of liquid metals on crystals with a gap, this method's works of separation did worse than predicting no change. They are those of ideal, clean faces, and can be many times the measured ones, above all on diamond, SiC and nitrides. Our DFT code often warns that a k-mesh, which is shifted off Γ, lacks the crystal's symmetry. For 107 bulk crystals with that warning, the HSE06 gaps were within 0.1 eV of VASP's. Its effect on the slabs is untested.", "warnings": ["The interface has rearranged, moving an atom of F in BaZnF₄ by 2.4 Å. The work includes that, and another search could end elsewhere."]}, "run_times": ["structure search with the learned potential PET-MAD and D3 (162 atoms): 538 s on 16 vCPUs (AMD EPYC).", "r²SCAN+rVV10 potentials and edges of a bulk crystal in our DFT code (12 atoms): 6 s on 16 vCPUs (AMD EPYC).", "HSE06 band edges of a bulk crystal in our DFT code (12 atoms): 31 s on 16 vCPUs (Intel Xeon).", "r²SCAN+rVV10 relaxation of a slab in our DFT code, 3 runs (54 to 162 atoms): 41 to 984 s each on 16 vCPUs (AMD EPYC).", "r²SCAN+rVV10 single point of a slab in our DFT code (162 atoms): 308 s on 60 vCPUs (AMD EPYC).", "r²SCAN+rVV10 single point of a slab in our DFT code, 2 runs (54 to 108 atoms): 90 to 151 s each on 16 vCPUs (AMD EPYC)."]}